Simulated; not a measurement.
{"material": "P6₃/mmc Er(0001) on Aea2 Si₂CN₄(100)", "family": "metals on semiconductors and insulators", "design": {"substrate": "Si2CN4", "film": "Er", "fit": 1}, "method": "One abrupt interface between two stoichiometric slabs in vacuum, at 0 K, with the film strained to the substrate. Indices are on the axes of each space group's standard setting. Each crystal was relaxed beforehand in r²SCAN+rVV10 in VASP. The learned potential PET-MAD ranked its faces and endings, and with D3 chose the arrangement, and but for magnetic metals and some other magnets set the film's thinning and inner displacements and each slab's far face, which DFT holds as they are. r²SCAN+rVV10 in our DFT code (PAW, 480 eV, dipole correction) relaxed up to 6 Å on each side of the interface, and the same atoms of each slab alone, for up to three pairs of endings. The values are those of the pair with the highest work of separation less the cost of its two cuts, which is the potential's less what the bare slabs gain in DFT. Band edges are those of the unstrained bulk crystals in HSE06, plus any spin–orbit shift from r²SCAN in VASP, lined up by the atoms' potentials in each slab's middle, and followed to the interface along any field there.", "check_against_measurements": {"summary": "The barriers were compared with published measurements on 249 pairs, whatever face was measured and with a pair's two barriers related by its measured gap, and were 0.45 eV off for electrons and 0.53 for holes (root mean square), with the largest misses on wide gaps. Their differences between two substrates under one metal beat predicting none, though for electrons only narrowly without the gaps of over 5 eV, but those between two metals on one substrate didn't: they were 0.44 eV off against 0.38, though 70% of those measured at 0.2 eV or more had the right sign. The works were compared with those of 62 pairs, mostly from liquid drops on ceramics or glass and then raised by 28% (the median by which the solid metals' calculated surface energies exceed their liquids' measured surface tensions), and were 0.76 J/m² too high on average, most of all on nitrides, SiC and diamond, and their differences were worse than predicting none (1.04 against 0.54 J/m²). The dipole is unchecked. Where two metals' barriers were calculated to differ by 0.65 eV or more, the measured difference was typically a third of that, so a ranking of metals is the calculation's, and may not hold in real contacts. The 25 electron barriers that were calculated at 0.6 eV or less, with 1.5 eV or more for holes, were 0.5 eV too low on average. About a fifth of the library was added after this comparison: most of its magnets, ordered alloys and semimetals, every crystal of over 24 atoms, and those with Pr, Nd or a noble gas. Eleven electron barriers with those metals, seven of them Cr's, were then 0.77 eV off, or 0.43 without Cr on BN, which was 2.2 eV too low. Three more were stopped unfinished.", "properties": {"electron barrier": {"bar": "missed, with an error in a change of substrate of 0.63 eV, against a bar of 0.40 and 1.31 for predicting no change", "least_change_taken_as_resolved": "0.65 eV"}, "hole barrier": {"bar": "missed, with an error in a change of substrate of 0.80 eV, against a bar of 0.40 and 1.71 for predicting no change", "least_change_taken_as_resolved": "0.8 eV"}}, "failed": {"a barrier's change between two metals on one substrate": "an error of 0.44 eV, against a bar of 0.40 and 0.38 for predicting no change", "work of separation": "an error in a change of 1.04 J/m², against a bar of 0.45 and 0.54 for predicting no change"}}, "known_limit": "Against measurements of liquid metals on crystals with a gap, this method's works of separation did worse than predicting no change. They are those of ideal, clean faces, and can be many times the measured ones, above all on diamond, SiC and nitrides. Where our DFT code holds a lanthanide's 4f shell in the core, it uses pslibrary's PAW files with an added f projector. That projector was set by agreement with VASP, so a repeat in VASP isn't wholly independent. Our DFT code often warns that a k-mesh, which is shifted off Γ, lacks the crystal's symmetry. For 107 bulk crystals with that warning, the HSE06 gaps were within 0.1 eV of VASP's. Its effect on the slabs is untested.", "warnings": ["The 4f electrons of Er are held in the core, as for a trivalent atom, by pslibrary's PAW files with an added f projector that was set by agreement with VASP.", "Nothing tests how far the two crystals would react in time, or whether this interface could be grown. Other faces, endings or oxygen contents can give very different values."], "substrate": {"formula": "Si2CN4", "space_group": "Aea2", "lattice_lengths_A": [5.447, 13.937, 4.835], "face": "(100)", "cells_in_the_ending": 1, "outer_planes_before_relaxing": "SiN, CN₂ at 0.7 Å, SiN at 1.3 Å, SiN at 2.8 Å", "on_the_relaxed_bare_face": "each element's outermost atom lies at a depth of 0.0 Å for N, 0.4 Å for C and 0.5 Å for Si", "hse06_gap_eV": 5.77, "r2scan_rvv10_gap_without_spin_orbit_coupling_eV": 4.9, "spin_orbit_coupling_included": false, "bare_ionisation_energy_eV": 7.69, "bare_electron_affinity_eV": 1.92}, "film": {"formula": "Er", "space_group": "P6_3/mmc", "lattice_lengths_A": [3.568, 3.568, 5.516], "face": "(0001)", "cells_in_the_ending": 1, "outer_planes_before_relaxing": "Er, Er at 2.8 Å", "note": "The lattice lengths are the unstrained crystal's, and the bare levels the strained film's.", "bare_work_function_eV": 3.35}, "fit": "12 cells of Er(0001) on 4 of Si₂CN₄(100), with [11-20] along [011], in 134.8 Å² and 256 atoms; the film is strained by +4.7% and −2.7% in the plane and −0.5% along its normal", "values": {"electron_barrier_eV": 2.06, "hole_barrier_eV": 3.71, "work_of_separation_J_per_m2": 2.31, "shortest_distance_across_A": 2.21, "interface_dipole_eV": -0.63}, "standard_errors": {}, "definitions": {"electron_barrier_eV": "The substrate's conduction edge less the Fermi level.", "hole_barrier_eV": "The Fermi level less the substrate's valence edge.", "work_of_separation_J_per_m2": "The energy to part the interface into two relaxed slabs, with the film still strained.", "shortest_distance_across_A": "The shortest distance between an atom of the substrate and one of the film.", "interface_dipole_eV": "How far joining raises the film's levels against the substrate's, from where a common vacuum level puts them."}, "search": ["the learned potential PET-MAD, with D3's dispersion, relaxed 32 placings, and has a work of separation of 2.16 J/m² for this one", "Si₂CN₄ ends, before relaxing and in one cell of its face, in SiN, CN₂ at 0.7 Å, SiN at 1.3 Å, SiN at 2.8 Å", "Er ends, before relaxing and in one cell of its face, in Er, Er at 2.8 Å", "the potential has no spin, and was given Y in place of Er"], "other_endings": [], "bonding": "shortest distance across 2.21 Å (Er–N, the film's atom first); contacts within 1.17 times their covalent radii and 0.7 Å of both atoms' shortest: Er–N 10.4 per nm² at 2.21–2.95 Å, Er–C 1.5 per nm² at 2.58–2.83 Å, Er–Si 8.2 per nm² at 2.72–3.36 Å", "structure": {"cell_A": [[-2.418, 6.968, 0.0], [-16.923, -6.968, 0.0], [0.0, 0.0, 44.8]], "symbols": "N Si N C N Si N N Si N C N Si N N Si N C N Si N N Si N C N Si N N Si N C N Si N N Si N C N Si N N Si N C N Si N N Si N C N Si N N Si N C N Si N N Si N C N Si N N Si N C N Si N N Si N C N Si N N Si N C N Si N N Si N C N Si N N Si N C N Si N N Si N C N Si N N Si N C N Si N N Si N C N Si N N Si N C N Si N N Si N C N Si N N Si N C N Si N N Si N C N Si N N Si N C N Si N N Si N C N Si N N Si N C N Si N N Si N C N Si N N Si N C N Si N N Si N C N Si N Er Er Er Er Er Er Er Er Er Er Er Er Er Er Er Er Er Er Er Er Er Er Er Er Er Er Er Er Er Er Er Er Er Er Er Er Er Er Er Er Er Er Er Er Er Er Er Er Er Er Er Er Er Er Er Er Er Er Er Er", "substrate_atoms": 196, "positions_from_the_learned_potential_A": [[-10.4, 2.68, 6.98], [-11.89, 2.33, 7.48], [-12.62, 0.84, 7.41], [-12.38, -0.37, 7.44], [-7.4, -1.54, 7.47], [-9.69, 3.79, 8.0], [-10.42, -3.47, 8.27], [-7.99, -3.23, 9.61], [-9.67, -2.87, 9.73], [-9.94, -1.2, 9.92], [-9.89, -0.04, 10.21], [-9.9, 1.13, 10.5], [-9.67, 2.79, 10.84], [-10.42, -3.78, 11.0], [-10.41, 3.17, 12.35], [-12.08, 2.82, 12.51], [-12.36, 1.2, 12.89], [-12.33, -0.0, 13.03], [-7.53, -1.2, 13.17], [-7.25, -2.82, 13.56], [-10.41, -3.17, 13.71], [-7.99, -3.17, 15.07], [-9.66, -2.82, 15.23], [-9.94, -1.2, 15.61], [-9.91, -0.0, 15.75], [-9.94, 1.2, 15.9], [-9.66, 2.82, 16.28], [-10.41, -3.8, 16.43], [-10.41, 3.17, 17.8], [-12.08, 2.82, 17.95], [-12.36, 1.2, 18.34], [-12.33, -0.0, 18.48], [-7.53, -1.2, 18.62], [-7.25, -2.82, 19.0], [-10.41, -3.17, 19.16], [-8.0, -3.16, 20.53], [-9.66, -2.73, 20.63], [-9.87, -1.07, 20.99], [-9.86, 0.09, 21.3], [-9.9, 1.24, 21.68], [-9.69, 2.92, 21.8], [-10.41, -3.66, 21.91], [-10.45, 3.45, 23.31], [-9.74, -3.79, 23.47], [-12.27, 1.53, 24.13], [-12.18, 0.34, 23.74], [-7.49, -0.67, 23.55], [-7.28, -2.29, 24.29], [-10.49, -2.83, 24.7], [-5.57, 2.68, 6.98], [-7.06, 2.33, 7.48], [-7.78, 0.84, 7.41], [-7.54, -0.37, 7.44], [-4.99, 5.42, 7.47], [-4.86, 3.79, 8.0], [-8.01, 3.5, 8.27], [-5.57, 3.74, 9.61], [-7.25, 4.1, 9.73], [-5.11, -1.2, 9.92], [-5.05, -0.04, 10.21], [-5.06, 1.13, 10.5], [-4.83, 2.79, 10.84], [-8.0, 3.19, 11.0], [-5.57, 3.17, 12.35], [-7.25, 2.82, 12.51], [-7.53, 1.2, 12.89], [-7.5, -0.0, 13.03], [-5.11, 5.77, 13.17], [-4.83, 4.15, 13.56], [-7.99, 3.8, 13.71], [-5.57, 3.8, 15.07], [-7.25, 4.15, 15.23], [-5.11, -1.2, 15.61], [-5.08, -0.0, 15.75], [-5.11, 1.2, 15.9], [-4.83, 2.82, 16.28], [-7.99, 3.17, 16.43], [-5.57, 3.17, 17.8], [-7.25, 2.82, 17.95], [-7.53, 1.2, 18.34], [-7.5, -0.0, 18.48], [-5.11, 5.77, 18.62], [-4.83, 4.15, 19.0], [-7.99, 3.8, 19.16], [-5.59, 3.78, 20.51], [-7.24, 4.24, 20.62], [-5.0, -1.08, 20.96], [-5.16, 0.06, 21.29], [-5.38, 1.19, 21.67], [-4.91, 2.82, 21.75], [-8.03, 3.38, 21.91], [-5.59, 3.51, 23.2], [-7.28, 3.33, 23.43], [-7.49, 1.7, 24.11], [-7.45, 0.51, 23.8], [-4.07, 5.6, 24.6], [-4.64, 3.83, 24.6], [-8.03, 4.31, 24.64], [-17.66, -4.29, 6.98], [-2.22, 2.33, 7.48], [-2.95, 0.84, 7.41], [-2.7, -0.37, 7.44], [-17.08, -1.54, 7.47], [-16.94, -3.18, 8.0], [-3.17, 3.5, 8.27], [-17.66, -3.23, 9.61], [-2.42, 4.1, 9.73], [-2.69, 5.76, 9.92], [-0.22, -0.04, 10.21], [-17.15, -5.84, 10.5], [-16.92, -4.18, 10.84], [-3.16, 3.19, 11.0], [-17.66, -3.8, 12.35], [-2.41, 2.82, 12.51], [-2.69, 1.2, 12.89], [-2.66, -0.0, 13.03], [-17.2, -1.2, 13.17], [-16.92, -2.82, 13.56], [-3.15, 3.8, 13.71], [-17.66, -3.17, 15.07], [-2.41, 4.15, 15.23], [-2.69, 5.77, 15.61], [-0.24, -0.0, 15.75], [-17.2, -5.77, 15.9], [-16.92, -4.15, 16.28], [-3.15, 3.17, 16.43], [-17.66, -3.8, 17.8], [-2.41, 2.82, 17.95], [-2.69, 1.2, 18.34], [-2.66, -0.0, 18.48], [-17.2, -1.2, 18.62], [-16.92, -2.82, 19.0], [-3.15, 3.8, 19.16], [-17.65, -3.27, 20.52], [-2.41, 4.0, 20.69], [-2.69, 5.57, 21.3], [-2.59, 6.77, 21.14], [-17.03, -5.97, 21.01], [-16.87, -4.38, 21.56], [-3.18, 2.92, 21.83], [-17.65, -4.25, 23.11], [-2.4, 2.36, 23.25], [-2.45, 0.61, 23.4], [-2.05, -0.35, 24.02], [-17.12, -1.56, 23.96], [-16.91, -3.3, 24.36], [-3.09, 3.01, 24.68], [-12.82, -4.29, 6.98], [-14.31, -4.64, 7.48], [-15.04, -6.13, 7.41], [-17.21, -0.37, 7.44], [-12.24, -1.54, 7.47], [-12.11, -3.18, 8.0], [-15.26, -3.47, 8.27], [-12.83, -3.23, 9.61], [-14.5, -2.87, 9.73], [-14.78, -1.2, 9.92], [-14.72, -0.04, 10.21], [-14.73, 1.13, 10.5], [-12.08, -4.18, 10.84], [-15.25, -3.78, 11.0], [-12.82, -3.8, 12.35], [-14.5, -4.15, 12.51], [-14.78, -5.77, 12.89], [-17.17, -0.0, 13.03], [-12.36, -1.2, 13.17], [-12.08, -2.82, 13.56], [-15.24, -3.17, 13.71], [-12.82, -3.17, 15.07], [-14.5, -2.82, 15.23], [-14.78, -1.2, 15.61], [-14.75, -0.0, 15.75], [-14.78, 1.2, 15.9], [-12.08, -4.15, 16.28], [-15.24, -3.8, 16.43], [-12.82, -3.8, 17.8], [-14.5, -4.15, 17.95], [-14.78, -5.77, 18.34], [-17.17, -0.0, 18.48], [-12.36, -1.2, 18.62], [-12.08, -2.82, 19.0], [-15.24, -3.17, 19.16], [-12.82, -3.21, 20.52], [-14.5, -2.86, 20.68], [-14.77, -1.25, 21.2], [-14.64, -0.05, 21.29], [-14.56, 1.14, 21.44], [-12.04, -4.15, 21.71], [-15.21, -3.97, 21.84], [-12.83, -3.75, 23.23], [-14.42, -4.4, 23.31], [-16.71, 0.82, 23.62], [-16.91, -0.38, 23.72], [-12.18, -0.84, 23.52], [-12.22, -2.48, 24.33], [-15.31, -3.91, 24.69], [-12.99, 0.18, 37.82], [-11.47, -1.27, 35.07], [-12.99, 0.15, 32.2], [-11.46, -1.21, 29.26], [-12.95, 0.1, 26.39], [-9.56, -0.41, 37.82], [-8.05, -1.85, 35.07], [-9.57, -0.43, 32.2], [-8.1, -2.0, 29.22], [-9.46, -0.91, 26.03], [-11.78, -3.31, 37.82], [-12.68, 2.21, 35.07], [-11.78, -3.34, 32.2], [-12.62, 2.15, 29.36], [-11.68, -3.41, 26.86], [-10.77, 3.08, 37.82], [-9.26, 1.63, 35.07], [-10.77, 3.05, 32.2], [-9.22, 1.53, 29.15], [-10.89, 2.77, 26.27], [-7.35, 2.5, 37.82], [-5.83, 1.05, 35.07], [-7.35, 2.47, 32.2], [-5.82, 1.0, 29.36], [-7.29, 2.51, 26.42], [-3.92, 1.92, 37.82], [-2.41, 0.47, 35.07], [-3.92, 1.89, 32.2], [-2.37, 0.58, 29.43], [-3.93, 2.03, 26.68], [-6.14, -0.99, 37.82], [-7.04, 4.53, 35.07], [-6.14, -1.01, 32.2], [-7.05, 4.45, 29.41], [-6.01, -1.22, 26.57], [-5.13, 5.4, 37.82], [-3.62, 3.95, 35.07], [-5.13, 5.37, 32.2], [-3.55, 4.0, 29.37], [-5.15, 5.53, 26.88], [-1.7, 4.82, 37.82], [-17.11, -3.6, 35.07], [-1.71, 4.79, 32.2], [-17.12, -3.49, 29.35], [-1.95, 4.96, 25.96], [-15.2, -2.73, 37.82], [-13.69, -4.18, 35.07], [-15.21, -2.76, 32.2], [-13.78, -4.12, 29.33], [-15.04, -2.54, 26.52], [-0.5, 1.34, 37.82], [-18.32, -0.11, 35.07], [-0.5, 1.31, 32.2], [-18.36, -0.06, 29.06], [-17.43, -5.21, 26.53], [-16.41, 0.76, 37.82], [-14.9, -0.69, 35.07], [-16.41, 0.73, 32.2], [-14.9, -0.52, 29.28], [-16.53, 1.13, 26.23]], "relaxed_positions_A": [[-10.4, 2.68, 6.98], [-11.89, 2.33, 7.48], [-12.62, 0.84, 7.41], [-12.38, -0.37, 7.44], [-7.4, -1.54, 7.47], [-9.69, 3.79, 8.0], [-10.42, -3.47, 8.27], [-7.99, -3.23, 9.61], [-9.67, -2.87, 9.73], [-9.94, -1.2, 9.92], [-9.89, -0.04, 10.21], [-9.9, 1.13, 10.5], [-9.67, 2.79, 10.84], [-10.42, -3.78, 11.0], [-10.41, 3.17, 12.35], [-12.08, 2.82, 12.51], [-12.36, 1.2, 12.89], [-12.33, 0.0, 13.03], [-7.53, -1.2, 13.17], [-7.25, -2.82, 13.56], [-10.41, -3.17, 13.71], [-7.99, -3.17, 15.07], [-9.66, -2.82, 15.23], [-9.94, -1.2, 15.61], [-9.91, 0.0, 15.75], [-9.94, 1.2, 15.9], [-9.66, 2.82, 16.28], [-10.41, -3.8, 16.43], [-10.41, 3.17, 17.8], [-12.08, 2.82, 17.95], [-12.36, 1.2, 18.34], [-12.33, 0.0, 18.48], [-7.53, -1.2, 18.62], [-7.25, -2.82, 19.0], [-10.41, -3.17, 19.16], [-8.01, -3.16, 20.52], [-9.67, -2.74, 20.67], [-9.89, -1.07, 20.96], [-9.87, 0.09, 21.29], [-9.9, 1.25, 21.64], [-9.7, 2.93, 21.81], [-10.41, -3.66, 21.93], [-10.46, 3.45, 23.29], [-9.74, -3.82, 23.52], [-12.35, 1.49, 24.11], [-12.25, 0.3, 23.76], [-7.42, -0.69, 23.53], [-7.31, -2.31, 24.33], [-10.47, -2.87, 24.74], [-5.57, 2.68, 6.98], [-7.06, 2.33, 7.48], [-7.78, 0.84, 7.41], [-7.54, -0.37, 7.44], [-4.99, 5.42, 7.47], [-4.86, 3.79, 8.0], [-8.01, 3.5, 8.27], [-5.57, 3.74, 9.61], [-7.25, 4.1, 9.73], [-5.11, -1.2, 9.92], [-5.05, -0.04, 10.21], [-5.06, 1.13, 10.5], [-4.83, 2.79, 10.84], [-8.0, 3.19, 11.0], [-5.57, 3.17, 12.35], [-7.25, 2.82, 12.51], [-7.53, 1.2, 12.89], [-7.5, 0.0, 13.03], [-5.11, 5.77, 13.17], [-4.83, 4.15, 13.56], [-7.99, 3.8, 13.71], [-5.57, 3.8, 15.07], [-7.25, 4.15, 15.23], [-5.11, -1.2, 15.61], [-5.08, 0.0, 15.75], [-5.11, 1.2, 15.9], [-4.83, 2.82, 16.28], [-7.99, 3.17, 16.43], [-5.57, 3.17, 17.8], [-7.25, 2.82, 17.95], [-7.53, 1.2, 18.34], [-7.5, 0.0, 18.48], [-5.11, 5.77, 18.62], [-4.83, 4.15, 19.0], [-7.99, 3.8, 19.16], [-5.59, 3.8, 20.5], [-7.25, 4.24, 20.64], [-5.01, -1.06, 20.91], [-5.16, 0.08, 21.26], [-5.37, 1.21, 21.63], [-4.9, 2.85, 21.77], [-8.03, 3.38, 21.91], [-5.6, 3.51, 23.2], [-7.29, 3.3, 23.46], [-7.49, 1.67, 24.11], [-7.42, 0.49, 23.77], [-4.14, 5.6, 24.62], [-4.68, 3.83, 24.64], [-8.05, 4.26, 24.66], [-17.66, -4.29, 6.98], [-2.22, 2.33, 7.48], [-2.95, 0.84, 7.41], [-2.7, -0.37, 7.44], [-17.08, -1.54, 7.47], [-16.94, -3.18, 8.0], [-3.17, 3.5, 8.27], [-17.66, -3.23, 9.61], [-2.42, 4.1, 9.73], [-2.69, 5.76, 9.92], [-0.22, -0.04, 10.21], [-17.15, -5.84, 10.5], [-16.92, -4.18, 10.84], [-3.16, 3.19, 11.0], [-17.66, -3.8, 12.35], [-2.41, 2.82, 12.51], [-2.69, 1.2, 12.89], [-2.66, 0.0, 13.03], [-17.2, -1.2, 13.17], [-16.92, -2.82, 13.56], [-3.15, 3.8, 13.71], [-17.66, -3.17, 15.07], [-2.41, 4.15, 15.23], [-2.69, 5.77, 15.61], [-0.24, 0.0, 15.75], [-17.2, -5.77, 15.9], [-16.92, -4.15, 16.28], [-3.15, 3.17, 16.43], [-17.66, -3.8, 17.8], [-2.41, 2.82, 17.95], [-2.69, 1.2, 18.34], [-2.66, 0.0, 18.48], [-17.2, -1.2, 18.62], [-16.92, -2.82, 19.0], [-3.15, 3.8, 19.16], [-17.65, -3.25, 20.51], [-2.42, 4.02, 20.71], [-2.73, 5.61, 21.23], [-2.61, 6.81, 21.13], [-17.04, -5.93, 21.05], [-16.87, -4.33, 21.62], [-3.18, 2.94, 21.83], [-17.66, -4.15, 23.13], [-2.39, 2.39, 23.29], [-2.42, 0.63, 23.4], [-2.08, -0.35, 24.0], [-17.17, -1.46, 23.86], [-16.98, -3.19, 24.44], [-3.13, 3.04, 24.67], [-12.82, -4.29, 6.98], [-14.31, -4.64, 7.48], [-15.04, -6.13, 7.41], [-17.21, -0.37, 7.44], [-12.24, -1.54, 7.47], [-12.11, -3.18, 8.0], [-15.26, -3.47, 8.27], [-12.83, -3.23, 9.61], [-14.5, -2.87, 9.73], [-14.78, -1.2, 9.92], [-14.72, -0.04, 10.21], [-14.73, 1.13, 10.5], [-12.08, -4.18, 10.84], [-15.25, -3.78, 11.0], [-12.82, -3.8, 12.35], [-14.5, -4.15, 12.51], [-14.78, -5.77, 12.89], [-17.17, 0.0, 13.03], [-12.36, -1.2, 13.17], [-12.08, -2.82, 13.56], [-15.24, -3.17, 13.71], [-12.82, -3.17, 15.07], [-14.5, -2.82, 15.23], [-14.78, -1.2, 15.61], [-14.75, 0.0, 15.75], [-14.78, 1.2, 15.9], [-12.08, -4.15, 16.28], [-15.24, -3.8, 16.43], [-12.82, -3.8, 17.8], [-14.5, -4.15, 17.95], [-14.78, -5.77, 18.34], [-17.17, 0.0, 18.48], [-12.36, -1.2, 18.62], [-12.08, -2.82, 19.0], [-15.24, -3.17, 19.16], [-12.82, -3.2, 20.51], [-14.5, -2.85, 20.69], [-14.78, -1.23, 21.14], [-14.67, -0.03, 21.27], [-14.6, 1.17, 21.42], [-12.05, -4.12, 21.75], [-15.2, -3.95, 21.84], [-12.84, -3.7, 23.22], [-14.45, -4.31, 23.37], [-16.76, 0.94, 23.8], [-16.99, -0.27, 23.74], [-12.23, -0.91, 23.75], [-12.22, -2.58, 24.47], [-15.34, -3.65, 24.63], [-12.81, 0.13, 37.58], [-11.3, -1.32, 34.83], [-12.82, 0.1, 31.96], [-11.38, -1.35, 29.19], [-12.72, 0.13, 26.29], [-9.39, -0.45, 37.58], [-7.87, -1.9, 34.83], [-9.39, -0.48, 31.96], [-7.99, -2.06, 29.2], [-9.43, -1.04, 26.18], [-11.6, -3.35, 37.58], [-12.51, 2.17, 34.83], [-11.61, -3.38, 31.96], [-12.49, 2.02, 29.32], [-11.54, -3.63, 26.88], [-10.6, 3.03, 37.58], [-9.08, 1.59, 34.83], [-10.6, 3.01, 31.96], [-9.1, 1.4, 29.06], [-10.69, 2.87, 26.53], [-7.17, 2.45, 37.58], [-5.66, 1.01, 34.83], [-7.18, 2.43, 31.96], [-5.69, 0.91, 29.21], [-7.18, 2.54, 26.41], [-3.75, 1.87, 37.58], [-2.23, 0.42, 34.83], [-3.75, 1.84, 31.96], [-2.21, 0.53, 29.31], [-3.84, 2.01, 26.62], [-5.96, -1.03, 37.58], [-6.87, 4.49, 34.83], [-5.97, -1.06, 31.96], [-6.98, 4.29, 29.32], [-6.01, -1.28, 26.57], [-4.96, 5.36, 37.58], [-3.44, 3.91, 34.83], [-4.96, 5.33, 31.96], [-3.44, 3.91, 29.25], [-5.19, 5.46, 26.91], [-1.53, 4.78, 37.58], [-16.94, -3.64, 34.83], [-1.53, 4.75, 31.96], [-16.99, -3.48, 29.24], [-2.02, 4.88, 26.14], [-15.03, -2.77, 37.58], [-13.51, -4.22, 34.83], [-15.03, -2.8, 31.96], [-13.65, -4.33, 29.29], [-14.65, -2.69, 26.5], [-0.32, 1.29, 37.58], [-18.15, -0.16, 34.83], [-0.33, 1.26, 31.96], [-18.25, -0.12, 29.02], [-17.24, -5.22, 26.6], [-16.24, 0.71, 37.58], [-14.72, -0.74, 34.83], [-16.24, 0.68, 31.96], [-14.74, -0.64, 29.12], [-16.27, 0.72, 26.29]], "largest_force_eV_per_A": 0.138}, "run_times": ["structure search with the learned potential PET-MAD and D3 (256 atoms): 795 s on 16 vCPUs (Intel Xeon).", "r²SCAN+rVV10 potentials and edges of a bulk crystal in our DFT code (14 atoms): 5 s on 16 vCPUs (AMD EPYC).", "HSE06 band edges of a bulk crystal in our DFT code (14 atoms): 16 s on 16 vCPUs (AMD EPYC).", "r²SCAN+rVV10 relaxation of a slab in our DFT code, 3 runs (60 to 256 atoms): 89 to 2,185 s each on 16 vCPUs (AMD EPYC).", "r²SCAN+rVV10 single point of a slab in our DFT code, 3 runs (60 to 256 atoms): 80 to 432 s each on 16 vCPUs (AMD EPYC)."]}